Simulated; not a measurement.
{"material": "Pnma HfSi(110) on P-4m2 Ga₂AsP(001) [zincblende (100)]", "family": "metals on semiconductors and insulators", "design": {"substrate": "Ga2AsP", "film": "HfSi", "fit": 1}, "method": "One abrupt interface between two stoichiometric slabs in vacuum, at 0 K, with the film strained to the substrate. Indices are on the axes of each space group's standard setting. Each crystal was relaxed beforehand in r²SCAN+rVV10 in VASP. The learned potential PET-MAD ranked its faces and endings, and with D3 chose the arrangement, and but for magnetic metals and some other magnets set the film's thinning and inner displacements and each slab's far face, which DFT holds as they are. r²SCAN+rVV10 in our DFT code (PAW, 480 eV, dipole correction) relaxed up to 6 Å on each side of the interface, and the same atoms of each slab alone, for up to three pairs of endings. The values are those of the pair with the highest work of separation less the cost of its two cuts, which is the potential's less what the bare slabs gain in DFT. Band edges are those of the unstrained bulk crystals in HSE06, plus any spin–orbit shift from r²SCAN in VASP, lined up by the atoms' potentials in each slab's middle, and followed to the interface along any field there.", "check_against_measurements": {"summary": "The barriers were compared with published measurements on 249 pairs, whatever face was measured and with a pair's two barriers related by its measured gap, and were 0.45 eV off for electrons and 0.53 for holes (root mean square), with the largest misses on wide gaps. Their differences between two substrates under one metal beat predicting none, though for electrons only narrowly without the gaps of over 5 eV, but those between two metals on one substrate didn't: they were 0.44 eV off against 0.38, though 70% of those measured at 0.2 eV or more had the right sign. The works were compared with those of 62 pairs, mostly from liquid drops on ceramics or glass and then raised by 28% (the median by which the solid metals' calculated surface energies exceed their liquids' measured surface tensions), and were 0.76 J/m² too high on average, most of all on nitrides, SiC and diamond, and their differences were worse than predicting none (1.04 against 0.54 J/m²). The dipole is unchecked. Where two metals' barriers were calculated to differ by 0.65 eV or more, the measured difference was typically a third of that, so a ranking of metals is the calculation's, and may not hold in real contacts. The 25 electron barriers that were calculated at 0.6 eV or less, with 1.5 eV or more for holes, were 0.5 eV too low on average. About a fifth of the library was added after this comparison: most of its magnets, ordered alloys and semimetals, every crystal of over 24 atoms, and those with Pr, Nd or a noble gas. Eleven electron barriers with those metals, seven of them Cr's, were then 0.77 eV off, or 0.43 without Cr on BN, which was 2.2 eV too low. Three more were stopped unfinished.", "properties": {"electron barrier": {"bar": "missed, with an error in a change of substrate of 0.63 eV, against a bar of 0.40 and 1.31 for predicting no change", "least_change_taken_as_resolved": "0.65 eV"}, "hole barrier": {"bar": "missed, with an error in a change of substrate of 0.80 eV, against a bar of 0.40 and 1.71 for predicting no change", "least_change_taken_as_resolved": "0.8 eV"}}, "failed": {"a barrier's change between two metals on one substrate": "an error of 0.44 eV, against a bar of 0.40 and 0.38 for predicting no change", "work of separation": "an error in a change of 1.04 J/m², against a bar of 0.45 and 0.54 for predicting no change"}}, "warnings": ["Under this face, Ga₂AsP's ordered cell has planes with unlike shares of As and P, where a random alloy's are alike. So its bare levels and the values belong to this ordering and ending, and needn't be the alloy's.", "Ga₂AsP is a small ordered cell, which stands for a crystal whose mixed atoms are usually disordered. Its gap and band edges may differ from a random one's by a few tenths of an eV.", "Nothing tests how far the two crystals would react in time, or whether this interface could be grown. Other faces, endings or oxygen contents can give very different values."], "caution": "Some of these results are doubtful; see the notes after them.", "substrate": {"formula": "Ga2AsP", "space_group": "P-4m2", "lattice_lengths_A": [3.912, 3.912, 5.561], "face": "(001)", "cells_in_the_ending": 2, "outer_planes_before_relaxing": "Ga, P₂ at 1.3 Å, Ga₂ at 2.7 Å", "on_the_relaxed_bare_face": "each element's outermost atom lies at a depth of 0.0 Å for Ga, 0.2 Å for P and 3.1 Å for As", "hse06_gap_eV": 1.76, "r2scan_rvv10_gap_without_spin_orbit_coupling_eV": 1.45, "spin_orbit_coupling_included": true, "bare_ionisation_energy_eV": 5.08, "bare_electron_affinity_eV": 3.32}, "film": {"formula": "HfSi", "space_group": "Pnma", "lattice_lengths_A": [6.853, 3.761, 5.218], "face": "(110)", "cells_in_the_ending": 1, "outer_planes_before_relaxing": "Si, Hf at 0.4 Å, Hf at 0.9 Å, Si₂ at 1.5 Å (the cut goes through a plane of Si₂, and leaves it partly filled, with Si)", "on_the_relaxed_bare_face": "each element's outermost atom lies at a depth of 0.0 Å for Si and 0.6 Å for Hf", "note": "The lattice lengths are the unstrained crystal's, and the bare levels the strained film's.", "bare_work_function_eV": 4.09}, "fit": "3 cells of HfSi(110) on 8 of Ga₂AsP(001), with [1-10] along [010], in 122.4 Å² and 212 atoms; the film is strained by +0.1% and +0.0% in the plane and +0.2% along its normal", "values": {"electron_barrier_eV": 1.16, "hole_barrier_eV": 0.6, "work_of_separation_J_per_m2": 1.62, "shortest_distance_across_A": 2.25, "interface_dipole_eV": -0.38}, "standard_errors": {}, "definitions": {"electron_barrier_eV": "The substrate's conduction edge less the Fermi level.", "hole_barrier_eV": "The Fermi level less the substrate's valence edge.", "work_of_separation_J_per_m2": "The energy to part the interface into two relaxed slabs, with the film still strained.", "shortest_distance_across_A": "The shortest distance between an atom of the substrate and one of the film.", "interface_dipole_eV": "How far joining raises the film's levels against the substrate's, from where a common vacuum level puts them."}, "search": ["the learned potential PET-MAD, with D3's dispersion, relaxed 32 placings of 4 pairs of endings, and has a work of separation of 1.81 J/m² for this one", "Ga₂AsP(001) is made neutral by a partly filled outer plane, and ends, before relaxing and in 2 cells of its face, in Ga, P₂ at 1.3 Å, Ga₂ at 2.7 Å", "HfSi ends, before relaxing and in one cell of its face, in Si, Hf at 0.4 Å, Hf at 0.9 Å, Si₂ at 1.5 Å (the cut goes through a plane of Si₂, and leaves it partly filled, with Si)", "Ga₂AsP's indices are on its ordered cell's axes, and its (001) is the (100) face of its parent zincblende"], "other_endings": ["in the same DFT with Ga₂AsP ending in Ga, As₂ at 1.4 Å, Ga₂ at 2.9 Å, which ranks 0.11 J/m² behind: electron barrier 1.15 eV, hole barrier 0.61 eV, dipole −0.23 eV and work of separation 1.51 J/m², with a bare ionisation energy of 4.93 eV for Ga₂AsP and Si–As nearest across (its joined cell's furthest atom, of Ga, moved 1.05 Å)", "in the same DFT with HfSi ending in Hf, Si₂ at 0.6 Å, Hf at 1.2 Å, Hf at 1.6 Å, which ranks 0.30 J/m² behind: electron barrier 1.47 eV, hole barrier 0.29 eV, dipole −1.00 eV and work of separation 1.29 J/m², with a bare work function of 3.79 eV for HfSi and Si–Ga nearest across (its joined cell's furthest atom, of Ga, moved 0.71 Å)"], "bonding": "shortest distance across 2.25 Å (Si–P, the film's atom first); contacts within 1.17 times their covalent radii and 0.7 Å of both atoms' shortest: Si–P 1.6 per nm² at 2.25–2.45 Å, Si–Ga 3.3 per nm² at 2.44–2.68 Å, Hf–P 4.9 per nm² at 2.51–2.78 Å, Hf–Ga 8.2 per nm² at 2.76–3.28 Å", "structure": {"cell_A": [[0.0, 7.824, 0.0], [-15.649, 0.0, 0.0], [0.0, 0.0, 46.08]], "symbols": "Ga As As Ga Ga P P Ga Ga As As Ga Ga P P Ga Ga As As Ga Ga P P Ga Ga As As Ga Ga P P Ga Ga As As Ga Ga P P Ga Ga As As Ga Ga P P Ga Ga As As Ga Ga P P Ga Ga As As Ga Ga P P Ga Ga As As Ga Ga P P Ga Ga As As Ga Ga P P Ga Ga As As Ga Ga P P Ga Ga As As Ga Ga P P Ga Ga As As Ga Ga P P Ga Ga As As Ga Ga P P Ga Ga As As Ga Ga P P Ga Ga As As Ga Ga P P Ga Si Hf Hf Si Si Hf Hf Si Si Hf Hf Si Si Hf Hf Si Si Hf Hf Si Si Hf Hf Si Si Hf Hf Si Si Hf Hf Si Si Hf Hf Si Si Hf Hf Si Si Hf Hf Si Si Hf Hf Si Si Hf Hf Si Si Hf Hf Si Si Hf Hf Si Si Hf Hf Si Si Hf Hf Si Si Hf Hf Si Si Hf Hf Si Si Hf Hf Si Si Hf Hf Si", "substrate_atoms": 128, "positions_from_the_learned_potential_A": [[-9.78, 3.92, 6.68], [-8.15, 0.0, 6.8], [-7.5, 3.92, 6.8], [-7.82, 5.87, 8.33], [-7.83, 1.96, 8.32], [-5.87, 1.95, 9.7], [-5.87, 5.88, 9.7], [-5.87, 3.91, 11.03], [-9.78, 3.91, 11.03], [-7.82, 0.0, 12.47], [-7.82, 3.91, 12.47], [-7.82, 5.87, 13.91], [-7.82, 1.96, 13.91], [-5.87, 1.96, 15.25], [-5.87, 5.87, 15.25], [-5.87, 3.91, 16.59], [-9.78, 3.91, 16.59], [-7.82, 0.0, 18.03], [-7.82, 3.91, 18.03], [-7.82, 5.87, 19.47], [-7.82, 1.96, 19.47], [-5.87, 1.96, 20.81], [-5.87, 5.87, 20.81], [-5.86, 3.91, 22.14], [-9.76, 3.91, 22.11], [-7.85, 7.8, 23.64], [-7.83, 3.93, 23.54], [-7.89, 5.81, 25.07], [-7.82, 2.0, 24.97], [-5.88, 2.12, 26.29], [-6.04, 6.07, 26.51], [-5.61, 4.1, 27.65], [-13.69, 0.0, 6.68], [-12.06, 3.92, 6.8], [-11.42, 0.01, 6.8], [-11.74, 1.96, 8.33], [-11.74, 5.87, 8.32], [-9.78, 5.86, 9.7], [-9.78, 1.96, 9.7], [-9.78, 0.0, 11.03], [-13.69, 0.0, 11.03], [-11.74, 3.91, 12.47], [-11.74, 0.0, 12.47], [-11.74, 1.96, 13.91], [-11.74, 5.87, 13.91], [-9.78, 5.87, 15.25], [-9.78, 1.96, 15.25], [-9.78, 0.0, 16.59], [-13.69, 0.0, 16.59], [-11.74, 3.91, 18.03], [-11.74, 0.0, 18.03], [-11.74, 1.96, 19.47], [-11.74, 5.87, 19.47], [-9.78, 5.87, 20.81], [-9.78, 1.96, 20.81], [-9.78, 7.82, 22.17], [-13.69, 7.81, 22.16], [-11.74, 3.77, 23.5], [-11.73, 7.64, 23.6], [-11.73, 1.82, 24.93], [-11.74, 5.6, 25.02], [-9.8, 5.3, 26.39], [-9.79, 1.83, 26.43], [-10.44, 7.36, 27.02], [-1.96, 3.92, 6.68], [-0.32, 0.0, 6.8], [-15.33, 3.92, 6.8], [-15.65, 5.87, 8.33], [-0.0, 1.96, 8.32], [-13.69, 1.95, 9.7], [-13.69, 5.88, 9.7], [-13.69, 3.91, 11.03], [-1.96, 3.91, 11.03], [0.0, 0.0, 12.47], [0.0, 3.91, 12.47], [0.0, 5.87, 13.91], [0.0, 1.96, 13.91], [-13.69, 1.96, 15.25], [-13.69, 5.87, 15.25], [-13.69, 3.91, 16.59], [-1.96, 3.91, 16.59], [0.0, 0.0, 18.03], [0.0, 3.91, 18.03], [0.0, 5.87, 19.47], [0.0, 1.96, 19.47], [-13.69, 1.96, 20.81], [-13.69, 5.87, 20.81], [-13.69, 3.91, 22.1], [-1.96, 3.94, 22.16], [-15.63, 7.81, 23.61], [-15.6, 4.03, 23.54], [-15.6, 5.89, 25.14], [-15.59, 2.04, 24.86], [-13.67, 2.09, 26.32], [-13.59, 5.94, 26.46], [-14.24, 3.99, 27.69], [-5.87, 0.0, 6.68], [-4.23, 3.92, 6.8], [-3.59, 0.01, 6.8], [-3.91, 1.96, 8.33], [-3.91, 5.87, 8.32], [-1.96, 5.86, 9.7], [-1.95, 1.96, 9.7], [-1.96, 0.0, 11.03], [-5.87, 0.0, 11.03], [-3.91, 3.91, 12.47], [-3.91, 0.0, 12.47], [-3.91, 1.96, 13.91], [-3.91, 5.87, 13.91], [-1.96, 5.87, 15.25], [-1.96, 1.96, 15.25], [-1.96, 0.0, 16.59], [-5.87, 0.0, 16.59], [-3.91, 3.91, 18.03], [-3.91, 0.0, 18.03], [-3.91, 1.96, 19.47], [-3.91, 5.87, 19.47], [-1.96, 5.87, 20.81], [-1.96, 1.96, 20.81], [-1.97, 7.82, 22.18], [-5.88, 0.0, 22.19], [-3.93, 4.05, 23.59], [-3.92, 0.06, 23.66], [-3.9, 2.1, 25.0], [-4.0, 5.96, 25.17], [-1.97, 5.6, 26.44], [-1.81, 2.25, 26.26], [-1.82, 0.01, 26.74], [-4.71, 1.97, 39.4], [-7.31, 1.26, 38.75], [-6.04, 4.16, 38.26], [-8.61, 3.49, 38.14], [-6.0, 6.79, 37.84], [-8.64, 5.98, 37.18], [-4.69, 1.14, 36.76], [-7.37, 0.32, 36.31], [-4.73, 3.73, 36.02], [-7.3, 2.92, 35.63], [-6.01, 5.94, 35.14], [-8.54, 5.12, 34.67], [-5.95, 0.7, 34.4], [-8.63, 7.71, 33.98], [-4.7, 2.89, 33.5], [-7.39, 2.09, 33.08], [-4.79, 5.47, 32.79], [-7.32, 4.66, 32.31], [-6.03, 7.67, 31.86], [-8.55, 6.86, 31.4], [-5.98, 2.44, 31.18], [-8.67, 1.66, 30.75], [-4.71, 4.57, 30.28], [-7.4, 3.8, 29.64], [-4.75, 7.09, 29.48], [-7.31, 6.4, 28.96], [-5.98, 1.52, 28.72], [-8.52, 0.88, 28.23], [-9.93, 1.97, 39.4], [-12.52, 1.26, 38.75], [-11.26, 4.16, 38.26], [-13.83, 3.49, 38.14], [-11.22, 6.79, 37.84], [-13.86, 5.98, 37.18], [-9.9, 1.14, 36.76], [-12.58, 0.32, 36.31], [-9.95, 3.73, 36.02], [-12.51, 2.92, 35.63], [-11.23, 5.94, 35.14], [-13.76, 5.12, 34.67], [-11.16, 0.7, 34.4], [-13.85, 7.71, 33.98], [-9.92, 2.9, 33.48], [-12.59, 2.1, 33.07], [-10.0, 5.5, 32.76], [-12.54, 4.68, 32.3], [-11.25, 7.7, 31.83], [-13.8, 6.88, 31.35], [-11.19, 2.48, 31.15], [-13.85, 1.66, 30.73], [-9.93, 4.66, 30.2], [-12.54, 3.86, 29.67], [-9.96, 7.23, 29.49], [-12.55, 6.44, 28.93], [-11.25, 1.63, 28.65], [-13.82, 0.84, 28.16], [-15.15, 1.97, 39.4], [-2.09, 1.26, 38.75], [-0.83, 4.16, 38.26], [-3.4, 3.49, 38.14], [-0.79, 6.79, 37.84], [-3.43, 5.98, 37.18], [-15.12, 1.14, 36.76], [-2.15, 0.32, 36.31], [-15.17, 3.73, 36.02], [-2.08, 2.92, 35.63], [-0.8, 5.94, 35.14], [-3.33, 5.12, 34.67], [-0.73, 0.7, 34.4], [-3.42, 7.71, 33.98], [-15.13, 2.9, 33.49], [-2.16, 2.09, 33.09], [-15.2, 5.5, 32.77], [-2.09, 4.67, 32.35], [-0.8, 7.7, 31.83], [-3.36, 6.85, 31.44], [-0.76, 2.48, 31.18], [-3.41, 1.63, 30.78], [-15.18, 4.64, 30.23], [-2.17, 3.81, 29.71], [-15.24, 7.18, 29.36], [-2.1, 6.4, 29.08], [-0.79, 1.73, 28.67], [-3.45, 0.82, 28.3]], "relaxed_positions_A": [[-9.78, 3.92, 6.68], [-8.15, 0.0, 6.8], [-7.5, 3.92, 6.8], [-7.82, 5.87, 8.33], [-7.83, 1.96, 8.32], [-5.87, 1.95, 9.7], [-5.87, 5.88, 9.7], [-5.87, 3.91, 11.03], [-9.78, 3.91, 11.03], [-7.82, 0.0, 12.47], [-7.82, 3.91, 12.47], [-7.82, 5.87, 13.91], [-7.82, 1.96, 13.91], [-5.87, 1.96, 15.25], [-5.87, 5.87, 15.25], [-5.87, 3.91, 16.59], [-9.78, 3.91, 16.59], [-7.82, 0.0, 18.03], [-7.82, 3.91, 18.03], [-7.82, 5.87, 19.47], [-7.82, 1.96, 19.47], [-5.87, 1.96, 20.81], [-5.87, 5.87, 20.81], [-5.86, 3.91, 22.14], [-9.77, 3.91, 22.12], [-7.85, 7.79, 23.64], [-7.84, 3.91, 23.54], [-7.89, 5.8, 25.07], [-7.81, 1.99, 25.0], [-5.87, 2.14, 26.32], [-6.06, 6.07, 26.53], [-5.49, 4.14, 27.7], [-13.69, 0.0, 6.68], [-12.06, 3.92, 6.8], [-11.42, 0.01, 6.8], [-11.74, 1.96, 8.33], [-11.74, 5.87, 8.32], [-9.78, 5.86, 9.7], [-9.78, 1.96, 9.7], [-9.78, 0.0, 11.03], [-13.69, 0.0, 11.03], [-11.74, 3.91, 12.47], [-11.74, 0.0, 12.47], [-11.74, 1.96, 13.91], [-11.74, 5.87, 13.91], [-9.78, 5.87, 15.25], [-9.78, 1.96, 15.25], [-9.78, 0.0, 16.59], [-13.69, 0.0, 16.59], [-11.74, 3.91, 18.03], [-11.74, 0.0, 18.03], [-11.74, 1.96, 19.47], [-11.74, 5.87, 19.47], [-9.78, 5.87, 20.81], [-9.78, 1.96, 20.81], [-9.78, 7.82, 22.17], [-13.69, 7.81, 22.16], [-11.75, 3.77, 23.49], [-11.74, 7.66, 23.61], [-11.76, 1.83, 24.96], [-11.74, 5.61, 25.01], [-9.81, 5.3, 26.35], [-9.82, 1.88, 26.45], [-10.41, 7.37, 27.02], [-1.96, 3.92, 6.68], [-0.32, 0.0, 6.8], [-15.33, 3.92, 6.8], [-15.65, 5.87, 8.33], [-0.0, 1.96, 8.32], [-13.69, 1.95, 9.7], [-13.69, 5.88, 9.7], [-13.69, 3.91, 11.03], [-1.96, 3.91, 11.03], [0.0, 0.0, 12.47], [0.0, 3.91, 12.47], [0.0, 5.87, 13.91], [0.0, 1.96, 13.91], [-13.69, 1.96, 15.25], [-13.69, 5.87, 15.25], [-13.69, 3.91, 16.59], [-1.96, 3.91, 16.59], [0.0, 0.0, 18.03], [0.0, 3.91, 18.03], [0.0, 5.87, 19.47], [0.0, 1.96, 19.47], [-13.69, 1.96, 20.81], [-13.69, 5.87, 20.81], [-13.69, 3.91, 22.09], [-1.96, 3.94, 22.16], [-15.64, 7.82, 23.6], [-15.6, 4.04, 23.54], [-15.59, 5.9, 25.15], [-15.59, 2.05, 24.86], [-13.69, 2.13, 26.36], [-13.58, 5.94, 26.45], [-14.33, 4.05, 27.71], [-5.87, 0.0, 6.68], [-4.23, 3.92, 6.8], [-3.59, 0.01, 6.8], [-3.91, 1.96, 8.33], [-3.91, 5.87, 8.32], [-1.96, 5.86, 9.7], [-1.95, 1.96, 9.7], [-1.96, 0.0, 11.03], [-5.87, 0.0, 11.03], [-3.91, 3.91, 12.47], [-3.91, 0.0, 12.47], [-3.91, 1.96, 13.91], [-3.91, 5.87, 13.91], [-1.96, 5.87, 15.25], [-1.96, 1.96, 15.25], [-1.96, 0.0, 16.59], [-5.87, 0.0, 16.59], [-3.91, 3.91, 18.03], [-3.91, 0.0, 18.03], [-3.91, 1.96, 19.47], [-3.91, 5.87, 19.47], [-1.96, 5.87, 20.81], [-1.96, 1.96, 20.81], [-1.97, 7.82, 22.18], [-5.88, 0.0, 22.19], [-3.93, 4.06, 23.6], [-3.93, 0.06, 23.66], [-3.89, 2.11, 25.02], [-4.01, 5.96, 25.19], [-1.97, 5.6, 26.46], [-1.79, 2.26, 26.27], [-1.78, 0.01, 26.79], [-4.69, 1.92, 39.48], [-7.28, 1.2, 38.84], [-6.02, 4.11, 38.35], [-8.59, 3.43, 38.22], [-5.98, 6.74, 37.93], [-8.62, 5.93, 37.27], [-4.66, 1.09, 36.85], [-7.34, 0.27, 36.4], [-4.71, 3.67, 36.11], [-7.27, 2.87, 35.71], [-5.99, 5.89, 35.22], [-8.52, 5.07, 34.76], [-5.92, 0.65, 34.49], [-8.61, 7.66, 34.07], [-4.7, 2.86, 33.57], [-7.38, 2.06, 33.15], [-4.77, 5.44, 32.86], [-7.33, 4.64, 32.37], [-6.01, 7.66, 31.94], [-8.54, 6.86, 31.46], [-5.97, 2.44, 31.23], [-8.65, 1.65, 30.8], [-4.71, 4.59, 30.33], [-7.4, 3.82, 29.7], [-4.76, 7.11, 29.51], [-7.29, 6.41, 28.99], [-5.98, 1.56, 28.76], [-8.53, 0.88, 28.27], [-9.91, 1.92, 39.48], [-12.5, 1.2, 38.84], [-11.23, 4.11, 38.35], [-13.81, 3.43, 38.22], [-11.19, 6.74, 37.93], [-13.83, 5.93, 37.27], [-9.88, 1.09, 36.85], [-12.56, 0.27, 36.4], [-9.93, 3.67, 36.11], [-12.49, 2.87, 35.71], [-11.2, 5.89, 35.22], [-13.74, 5.07, 34.76], [-11.14, 0.65, 34.49], [-13.82, 7.66, 34.07], [-9.92, 2.88, 33.55], [-12.59, 2.06, 33.14], [-9.99, 5.48, 32.84], [-12.53, 4.65, 32.36], [-11.23, 7.7, 31.89], [-13.78, 6.86, 31.39], [-11.17, 2.47, 31.2], [-13.86, 1.65, 30.8], [-9.93, 4.66, 30.28], [-12.57, 3.84, 29.72], [-9.95, 7.21, 29.52], [-12.56, 6.44, 28.97], [-11.23, 1.66, 28.68], [-13.82, 0.89, 28.24], [-15.12, 1.92, 39.48], [-2.07, 1.2, 38.84], [-0.8, 4.11, 38.35], [-3.37, 3.43, 38.22], [-0.76, 6.74, 37.93], [-3.4, 5.93, 37.27], [-15.09, 1.09, 36.85], [-2.13, 0.27, 36.4], [-15.14, 3.67, 36.11], [-2.06, 2.87, 35.71], [-0.77, 5.89, 35.22], [-3.3, 5.07, 34.76], [-0.71, 0.65, 34.49], [-3.39, 7.66, 34.07], [-15.13, 2.88, 33.56], [-2.15, 2.06, 33.17], [-15.19, 5.47, 32.83], [-2.09, 4.64, 32.42], [-0.79, 7.68, 31.9], [-3.35, 6.84, 31.5], [-0.76, 2.47, 31.25], [-3.41, 1.62, 30.86], [-15.19, 4.62, 30.26], [-2.2, 3.81, 29.78], [-15.24, 7.17, 29.36], [-2.14, 6.37, 29.13], [-0.8, 1.77, 28.72], [-3.45, 0.83, 28.37]], "largest_force_eV_per_A": 0.032}, "notes_on_the_results": {"known_limit": "Against measurements of liquid metals on crystals with a gap, this method's works of separation did worse than predicting no change. They are those of ideal, clean faces, and can be many times the measured ones, above all on diamond, SiC and nitrides. ", "warnings": ["Ga₂AsP's bare levels, and so the dipole, are those of its partly filled plane, and may be far from a real surface's. So may the line-up, where the crystals hardly bond."]}, "run_times": ["structure search with the learned potential PET-MAD and D3 (212 atoms): 442 s on 16 vCPUs (AMD EPYC).", "r²SCAN+rVV10 potentials and edges of a bulk crystal in our DFT code (4 atoms): 7 s on 16 vCPUs (Intel Xeon).", "HSE06 band edges of a bulk crystal in our DFT code (4 atoms): 6 s on 16 vCPUs (AMD EPYC).", "r²SCAN+rVV10 relaxation of a slab in our DFT code, 7 runs (84 to 212 atoms): 131 to 1,453 s each on 16 vCPUs (Intel Xeon).", "r²SCAN+rVV10 single point of a slab in our DFT code, 7 runs (84 to 212 atoms): 93 to 1,151 s each on 16 vCPUs (Intel Xeon)."]}